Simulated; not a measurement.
{"property": "energy of slip along a plane", "host": "Hf", "host_structure": "hcp", "slip": "slip by 1/3[1 -1 0 0] on (0 0 0 1)", "condition": "−3% of normal strain", "series": ["The slip by 1/3[1 -1 0 0] on (0 0 0 1) in hcp Hf, by normal strain"], "definition": "It's the generalised stacking-fault energy: the excess over the perfect crystal, for each unit of area, as the crystal above a plane slips on that below. Its highest value is the unstable fault energy, and isn't a dislocation's Peierls barrier. On the straight path the atoms and the cell relax only along the normal. No atom relaxes along the vector, and the plane keeps its smallest cell, so a lower route may exist. The strain lies along the normal, with the plane's lattice held. Every functional's energy is at r²SCAN's constant normal stress, and counts the work done against that, which is most of the strain's effect, so their agreement on it says little.", "method": "r²SCAN, with plane waves and PAW, in a leaning periodic cell of 8 atoms with no vacuum, and one slip plane in its 20 Å. The learned potential PET-MAD mapped 77 shifts, up to 0.7 Å to either side of the straight path, in the unstrained neutral crystal. It found no route over 4% lower, and r²SCAN's top fell by under 2% when it was shaken and freed sideways. The plane waves faded out smoothly about a cutoff of 330 eV, with Gaussian smearing of 0.2 eV, and energies are taken to zero width. It was relaxed on 14×14×3 k-points, and its energy is on 27×27×5. The DFT code's search for lower electronic states ran on each final structure, and included magnetic ones. PBEsol, RPBE and LDA repeated the highest points and the end as single points on r²SCAN's structures, at 300, 300 and 300 eV. The structures were scaled by 0.989 for PBEsol, 1.012 for RPBE and 0.977 for LDA, which brings the pure host to that functional's own volume. There is no spin–orbit coupling, and no vibration or temperature. Neighbours are listed out to 3.81 Å, or to 1.22 times the nearest one's distance if that is more.", "known_errors": "The energy of slip hasn't been checked against measurements. Cells half as long again moved six curves' tops by 0.3% on average. A search on a wider grid, with about four times the points, found no lower unbroken path for any of 20 curves drawn at random. The effect of strain or of carriers hasn't been checked against measurements.", "doubts": ["Some of these results are doubtful; see the notes after them."], "geometry_r2SCAN": {"vector_in_the_printed_cells_ang": [0.0, 1.847, 0.0], "its_length_ang": 1.847, "gap_between_the_atomic_planes_ang": 2.448}, "straight_path": {"highest_energy_mJ_per_m2": {"r2SCAN": 582, "PBEsol": 481, "RPBE": 501, "LDA": 445}, "agreement": "The methods agree on the sign. They span 137, or 27% of their mean size.", "its_share_of_the_vector": 0.65, "steepest_slope_r2SCAN_GPa": 7.64, "curve_r2SCAN": {"share_of_the_vector": [0.1, 0.2, 0.3, 0.4, 0.5, 0.6, 0.65, 0.7, 0.8, 0.9, 1.0], "energy_mJ_per_m2": [38.7, 141, 276, 405, 510, 570, 582, 566, 501, 437, 411], "restoring_stress_GPa": [3.9, 6.41, 6.94, 6.01, 4.38, 1.5, -0.56, -2.21, -3.52, -2.52, 0.0], "expansion_along_the_normal_ang": [0.0, 0.01, 0.03, 0.06, 0.08, 0.09, 0.09, 0.09, 0.09, 0.1, 0.1], "largest_moment_muB": [0.0, 0.0, 0.0, 0.0, 0.0, 0.19, 0.0, 0.0, 0.0, 0.0, 0.0], "shortest_distance_across_the_plane_ang": ["Hf–Hf 3.02", "Hf–Hf 3.00", "Hf–Hf 3.00", "Hf–Hf 3.01", "Hf–Hf 3.02", "Hf–Hf 3.03", "Hf–Hf 3.03", "Hf–Hf 3.03", "Hf–Hf 3.03", "Hf–Hf 3.06", "Hf–Hf 3.10"]}, "at_the_highest_point_r2SCAN": {"on_the_coarser_mesh_mJ_per_m2": 584, "nearest_inequivalent_atoms": [{"element": "Hf", "height_ang": -3.71, "neighbours_ang": "3 Hf at 3.050, 3 Hf at 3.076, 6 Hf at 3.199"}, {"element": "Hf", "height_ang": -1.28, "neighbours_ang": "2 Hf at 3.030, 3 Hf at 3.050, 6 Hf at 3.199, 1 Hf at 3.572"}], "cell_ang": [[3.199, 0.0, 0.0], [1.599, 2.77, 0.0], [0.0, 1.2, 19.672]], "atoms_ang": ["Hf 1.599 0.923 1.180", "Hf 3.199 1.847 3.624", "Hf 1.599 0.923 6.084", "Hf 3.199 1.847 8.512", "Hf 1.599 2.124 11.070", "Hf 3.199 3.047 13.498", "Hf 1.599 2.124 15.959", "Hf 3.199 3.047 18.402"]}}, "energy_at_the_straight_path's_end_mJ_per_m2": {"r2SCAN": 411, "PBEsol": 370, "RPBE": 351, "LDA": 364}, "perfect_crystal_r2SCAN": {"space_group": "P6_3/mmc (194)", "unstrained_cell_to_which_the_indices_refer": {"a_ang": 3.198, "b_ang": 3.198, "c_ang": 5.047, "alpha": 90.0, "beta": 90.0, "gamma": 120.0}, "bulk_modulus_at_fixed_shape_and_sites_GPa": 110, "stress_xx_yy_zz_GPa_tension_positive": [-2.1, -2.1, -6.6], "atoms": [{"element": "Hf", "neighbours_ang": "6 Hf at 3.066, 6 Hf at 3.199"}]}, "notes_on_the_results": {"doubts": ["r²SCAN gave atoms moments of up to 0.19 μB, though the host isn't a magnet. It tends to overstate metals' magnetism."]}, "run_times": ["r²SCAN relaxation of the perfect crystal, in the DFT code (2 atoms): 20 s on 8 vCPUs (AMD EPYC).", "a search of paths of slip on the learned potential PET-MAD (6 atoms): 25 s on 16 vCPUs (AMD EPYC).", "r²SCAN single points of the perfect crystal, in the DFT code (8 atoms): 84 s on 8 vCPUs (Intel Xeon).", "r²SCAN relaxations and single points along a slip, in the DFT code, 3 runs (8 atoms): 245 to 1,996 s each on 16 vCPUs (Intel Xeon 6975P-C).", "PBEsol search for the perfect crystal's volume, in the DFT code (2 atoms): 12 s on 8 vCPUs (Intel Xeon).", "PBEsol single points on r²SCAN's structures, in the DFT code (8 atoms): 132 s on 16 vCPUs (Intel Xeon 6975P-C).", "RPBE search for the perfect crystal's volume, in the DFT code (2 atoms): 15 s on 8 vCPUs (Intel Xeon).", "RPBE single points on r²SCAN's structures, in the DFT code (8 atoms): 124 s on 16 vCPUs (AMD EPYC).", "LDA search for the perfect crystal's volume, in the DFT code (2 atoms): 11 s on 8 vCPUs (Intel Xeon).", "LDA single points on r²SCAN's structures, in the DFT code (8 atoms): 116 s on 16 vCPUs (Intel Xeon 6975P-C)."]}